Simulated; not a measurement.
{"material": "amorphous Si₅₆Mg₂₅Al₁₀La₉ oxide", "family": "silicate, aluminate and oxynitride glasses", "design": {"Al": 10, "Mg": 25, "Sr": 0, "La": 9, "Y": 0, "Sc": 0, "Ta": 0, "Ti": 0, "nitrogen": 0}, "nominal_atomic_percent": {"Si": 21.09, "Mg": 9.42, "Al": 3.77, "La": 3.39, "O": 62.34}, "method": "One small cell of this glass, which a learned potential quenched from the melt. r²SCAN in the DFT code relaxed the atoms without spin, in a cell whose volume the potential had set, and HSE06 was run on the result. A gap lies between a cell's highest filled and lowest empty levels at Γ, so tail and defect states count. The formation energy is from the elements' crystals and O₂ and N₂ molecules, with no correction. The quench is many orders of magnitude faster than any real melt's, and the glass has no hydrogen or pores, so a deposited film may be denser or lighter. This composition may crystallise or unmix when it is really melted.", "check_against_measurements": "None of these values has been checked against measurements.", "atoms_in_the_cell": {"Al": 3, "La": 3, "Mg": 8, "O": 51, "Si": 17}, "shows_crystalline_order": false, "formation_energy_ev_per_atom": -3.015, "r2scan_gap_ev": 3.933, "hse06_gap_ev": 5.046, "relaxation": {"converged": true, "steps": 14, "energy_change_ev": -0.187, "largest_force_left_ev_per_angstrom": 0.017}, "structure_from_the_learned_potential": {"cubic_cell_side_angstrom": 10.374, "positions_angstrom": {"Al": [[9.641, 3.375, 0.179], [4.36, 4.044, 9.692], [0.002, 4.784, 5.748]], "La": [[4.634, 6.561, 5.19], [1.599, 1.225, 1.509], [4.514, 7.101, 0.682]], "Mg": [[9.609, 6.768, 7.826], [7.752, 6.429, 2.737], [6.628, 7.43, 7.899], [7.289, 2.385, 9.13], [4.817, 2.536, 7.35], [9.586, 6.707, 0.276], [1.625, 8.535, 10.014], [3.2, 1.433, 4.205]], "O": [[9.224, 0.078, 8.028], [8.216, 0.064, 5.665], [7.565, 1.939, 3.882], [6.733, 6.02, 1.145], [2.917, 10.335, 2.988], [8.617, 10.025, 3.075], [6.312, 5.829, 6.746], [1.829, 1.705, 7.887], [4.738, 0.206, 8.35], [8.309, 8.143, 7.131], [8.117, 4.363, 3.033], [6.432, 4.103, 4.958], [3.819, 1.607, 6.069], [5.607, 5.252, 9.401], [1.961, 7.964, 4.376], [6.272, 0.534, 0.033], [0.36, 7.311, 9.294], [6.714, 3.185, 7.366], [3.424, 8.381, 9.225], [3.199, 3.858, 8.4], [6.148, 10.125, 4.021], [2.498, 8.024, 1.483], [3.097, 2.78, 2.816], [0.718, 9.351, 2.58], [6.206, 8.903, 1.681], [7.902, 3.919, 10.174], [9.674, 7.779, 4.157], [0.437, 6.491, 6.099], [5.2, 2.496, 9.404], [10.003, 2.716, 1.903], [8.985, 7.695, 1.805], [2.689, 9.745, 7.044], [0.973, 4.016, 6.942], [8.429, 9.594, 0.043], [4.067, 5.286, 3.389], [8.11, 6.295, 9.214], [4.899, 8.205, 6.997], [3.886, 4.483, 0.919], [4.224, 8.254, 3.321], [0.771, 3.439, 9.591], [6.177, 8.317, 9.627], [0.582, 10.24, 10.162], [6.515, 7.437, 3.884], [9.886, 5.024, 1.279], [3.507, 0.853, 0.318], [8.718, 4.75, 6.353], [9.031, 1.75, 9.907], [0.154, 9.109, 6.163], [1.529, 1.038, 5.206], [0.14, 4.479, 4.022], [5.663, 3.311, 2.582]], "Si": [[2.361, 0.911, 6.553], [4.796, 0.936, 9.81], [4.128, 3.97, 2.475], [5.779, 8.744, 3.258], [1.63, 3.306, 8.209], [9.747, 4.147, 2.663], [6.852, 9.376, 0.231], [2.418, 8.788, 2.951], [6.909, 3.371, 3.595], [3.949, 9.163, 7.898], [9.612, 8.749, 2.828], [7.109, 5.356, 10.096], [9.039, 9.513, 6.727], [7.128, 4.466, 6.433], [7.671, 0.355, 4.186], [9.485, 0.208, 9.618], [0.542, 7.848, 5.215]]}}, "structure_relaxed_by_dft": {"cubic_cell_side_angstrom": 10.374, "positions_angstrom": {"Al": [[9.6, 3.359, 0.242], [4.367, 4.056, 9.578], [10.362, 4.771, 5.768]], "La": [[4.631, 6.538, 5.141], [1.609, 1.254, 1.461], [4.477, 7.065, 0.709]], "Mg": [[9.636, 6.799, 7.841], [7.763, 6.441, 2.72], [6.612, 7.391, 7.888], [7.285, 2.399, 9.218], [5.237, 1.999, 7.179], [9.626, 6.711, 0.278], [1.624, 8.569, 9.969], [3.04, 1.519, 4.246]], "O": [[9.252, 0.088, 8.017], [8.185, 0.031, 5.687], [7.601, 1.926, 3.917], [6.722, 6.029, 1.153], [2.865, 0.022, 3.028], [8.619, 10.004, 3.094], [6.265, 5.765, 6.749], [1.973, 1.808, 7.992], [4.825, 0.183, 8.279], [8.293, 8.137, 7.155], [8.11, 4.368, 3.095], [6.379, 4.016, 4.983], [3.826, 1.642, 6.038], [5.644, 5.255, 9.37], [1.962, 7.993, 4.379], [6.267, 0.553, 10.357], [0.39, 7.309, 9.295], [6.865, 3.096, 7.353], [3.43, 8.396, 9.214], [3.024, 4.148, 8.53], [6.155, 10.134, 4.019], [2.513, 8.087, 1.473], [3.068, 2.828, 2.809], [0.706, 9.361, 2.568], [6.184, 8.927, 1.657], [7.87, 3.918, 10.252], [9.689, 7.755, 4.132], [0.462, 6.484, 6.094], [5.163, 2.476, 9.249], [9.984, 2.707, 1.946], [8.967, 7.711, 1.784], [2.701, 9.818, 7.078], [0.843, 3.996, 7.034], [8.408, 9.571, 10.361], [4.138, 5.312, 3.282], [8.138, 6.266, 9.227], [4.878, 8.177, 6.97], [3.967, 4.403, 0.862], [4.219, 8.305, 3.316], [0.717, 3.414, 9.682], [6.156, 8.297, 9.617], [0.573, 10.266, 10.15], [6.516, 7.459, 3.854], [9.847, 5.036, 1.332], [3.512, 0.823, 0.251], [8.679, 4.799, 6.279], [8.998, 1.732, 9.942], [0.14, 9.074, 6.171], [1.457, 1.172, 5.347], [0.162, 4.45, 4.047], [5.68, 3.256, 2.583]], "Si": [[2.372, 1.007, 6.622], [4.788, 0.938, 9.75], [4.158, 3.949, 2.425], [5.775, 8.767, 3.237], [1.596, 3.381, 8.304], [9.749, 4.139, 2.699], [6.828, 9.377, 0.201], [2.405, 8.836, 2.95], [6.913, 3.349, 3.607], [3.948, 9.141, 7.874], [9.616, 8.74, 2.82], [7.114, 5.37, 10.108], [9.041, 9.494, 6.739], [7.122, 4.43, 6.427], [7.679, 0.336, 4.194], [9.472, 0.209, 9.616], [0.542, 7.835, 5.204]]}}, "run_times": ["a learned potential's quench at 7 K/ps in LAMMPS, 4 melts to a run, 4 runs (398 to 401 atoms): 4,650 to 4,808 s each on 4 vCPUs (AMD EPYC).", "a learned potential's quench of 6 small cells in LAMMPS (80 atoms): 355 s on 4 vCPUs (AMD EPYC).", "r²SCAN relaxation, 6 runs (80 to 82 atoms): 48 to 117 s each on 16 vCPUs (Intel Xeon).", "r²SCAN single point, 6 runs (80 to 82 atoms): 7 to 21 s each on 16 vCPUs (AMD EPYC, Intel Xeon).", "HSE06 single point, 6 runs (80 to 82 atoms): 11 to 25 s each on 16 vCPUs (AMD EPYC, Intel Xeon)."]}